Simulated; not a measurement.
{"reaction": "HfI4 + (CH3)3CNH2 → Hf((CH3)3CNH)I3 + HI", "what": "Protolysis in the gas: the (CH3)3CNH of (CH3)3CNH2 takes the place of I on Hf, and that leaves with its H.", "about": "One reaction of two uncharged molecules in the gas. The first is a precursor for atomic layer or chemical vapour deposition, a fragment of one or the product of its earlier exchanges, and the other a co-reactant, etchant, by-product or radical that it may meet. Such reactions run where doses overlap, and are only analogues of those on a surface. The reaction was listed by rule, so the same pair may react faster in another way, and its molecules may never have been made. Each is taken as a monomer, though some, such as BH3 and many of Al's, dimerise. Formulas show which atoms are joined, and no multiple bonds.", "method": {"program": "PySCF 2.15.1, in Gaussian basis sets with density fitting. Elements beyond Kr have scalar-relativistic core potentials, and lighter ones no relativity.", "search": "The learned potential OrbMol-v2 searched each molecule's shapes, conformers and spins. It sought the path from random guesses with the bonds half made, and by drawing the free molecules together, and followed each saddle down on both sides. Isomers of one complex are taken to interconvert freely.", "structures": "The lowest few forms of each molecule and the lowest path's saddles were relaxed in ωB97X-D3(BJ), in def2-TZVP with def2-SVP on C and H. So were that path's intermediates, and the reactants' complex and the deepest one where the potential binds them by over 34 kJ/mol, in one whole spin. That functional also gave the harmonic vibrations (by finite differences), the dipoles, the Mayer bond orders and the Hirshfeld charges, whose free atoms are spherical, spin-restricted Hartree–Fock ones.", "energies": "Single points on those structures in def2-TZVPD, with no counterpoise correction. ωB97M-V is the main method, and each molecule has the spin that is lowest in it. Open shells are unrestricted, and so is a singlet saddle, pair's complex or molecule with a partly filled d shell, where ωB97X-D3(BJ) finds that lower. Those states were tested for stability only in that functional, from which the others start. The d⁰ molecules of Cr, Ru and Os were tested too, unless a doubt says otherwise, but are taken as open shells only where all four functionals prefer that by 8 kJ/mol or more, since exact exchange favours it. Other singlet molecules are restricted and untested. r²SCAN has no exact exchange, and usually puts barriers too low. Spin–orbit coupling is left out, but for the levels of free O, OH and halogen atoms, which are from separate first-order PBE0 runs in our DFT code.", "thermal_terms": "Ideal gases at 1 bar, of rigid rotors with unscaled harmonic vibrations, each in one conformer. The entropy of modes under about 100 cm⁻¹ is damped by Grimme's formula. All the methods share these terms.", "rates": "Transition-state theory from the free reactants over each saddle, with Eckart's tunnelling. That is in series with their meeting, as hard spheres 5 Å across, and with the products' parting, by detailed balance with such a meeting (or for a single product, with its falling apart at kT/h). They're forward rates, in the limit of high pressure, with any complex in a steady state. An error of 10 kJ/mol changes one eightfold at 300 °C. The shared entropies' error can be tenfold too, and isn't in the spread."}, "known_errors": ["Against measurements on small molecules, ωB97M-V missed three of our five marks. Its reaction enthalpies are off by 7 kJ/mol on average (8%) in 27 cases with no transition metal, which passed, and by 20 (24%) in 14 with one, which missed. Its 16 rates of abstraction are off threefold on average, which passed. Its 12 other rates are off twentyfold, and their changes between like cases by 106%, which missed. The worst are its only two of transition metals: Ti(NMe2)4 with NH3 is ten million times too slow, for no known reason, and Fe(CO)4 with H2, which changes spin, 20,000 times too fast. Its 20 activation energies are off by 7 kJ/mol (42%), which missed. In that order CCSD(T), which lacks that Ti case, is off by 6%, 16%, elevenfold, eightfold and 21%. Four more cases have no calculated rate. Nearly all the rates are of silanes and germanes, and none is of Mo, W, Ru, Rh or Ir, nor of an exchange between centres, a silylation, an addition to an oxo or a transfer of O.", "In 47 random cases with a rate, most of them small, a separate search from other random starts gave one over ten times higher in 1 (2%), by 300,000 times, and over ten times lower in 2.", "DFT refines only the potential's lowest saddle for a stage, unless that fails. "], "molecules": {"HfI4": {"spin": "singlet", "reacting_bonds": ["Hf–I 2.64 Å, order 1.26"], "charges_e": ["Hf +0.39"], "dipole_D": 0.0, "symmetry_number": 12}, "(CH3)3CNH2": {"spin": "singlet", "reacting_bonds": ["H–N 1.02 Å, order 0.99"], "dipole_D": 1.29, "symmetry_number": 1}, "Hf((CH3)3CNH)I3": {"spin": "singlet", "reacting_bonds": ["Hf–N 1.98 Å, order 1.26"], "charges_e": ["Hf +0.49"], "dipole_D": 3.48, "symmetry_number": 1}, "HI": {"spin": "singlet", "reacting_bonds": ["H–I 1.61 Å, order 0.99"], "dipole_D": 0.51, "symmetry_number": 1}}, "reaction_enthalpy_at_298_K_kJ_mol": {"ωB97M-V": 36.9, "PW6B95-D3(BJ)": 47.3, "PBE0-D3(BJ)": 46.5, "r²SCAN-D4": 45.4, "range": "10.4 kJ/mol, 24% of their mean size", "signs": "agree"}, "of_which_zero_point_kJ_mol": -16.0, "reaction_entropy_at_298_K_J_mol_K": -2.3, "ωB97M-V_reaction_free_energy_at_1_bar_kJ_mol": {"100 °C": 38.3, "200 °C": 39.0, "300 °C": 39.7, "400 °C": 40.3}, "paths": [{"whole_spin": "singlet", "tries": 160, "path": "The lowest found. A lower one may exist.", "stages": [{"saddle_between": "the reactants' complex and the products' complex, by descents in DFT", "imaginary_mode_cm-1": "82i", "enthalpy_over_the_free_reactants_at_298_K_kJ_mol": {"ωB97M-V": 48.3, "PW6B95-D3(BJ)": 48.0, "PBE0-D3(BJ)": 45.1, "r²SCAN-D4": 48.4, "range": "3.3 kJ/mol, 7% of their mean size", "signs": "agree"}, "of_which_zero_point_kJ_mol": -13.2, "entropy_at_298_K_J_mol_K": -167.5, "parting": ["Hf–I 3.43 Å, order 0.29", "H–N 1.84 Å, order 0.07"], "forming": ["Hf–N 2.03 Å, order 1.06", "H–I 1.66 Å, order 0.82"], "charge_on_the_first_reactants_atoms_e": -0.03, "structure_Å": "Hf 0.00 0.00 0.00; I -2.73 -2.07 0.03; I -0.90 0.44 -2.49; I 1.98 1.78 0.11; I 1.29 -2.27 0.54; C -2.21 2.41 0.63; H -2.79 1.76 -0.04; H -1.28 2.72 0.12; H -2.80 3.32 0.81; C -1.89 1.70 1.95; C -3.19 1.28 2.65; H -2.98 0.72 3.58; H -3.79 2.17 2.92; H -3.81 0.65 2.00; C -1.07 2.62 2.86; H -0.82 2.11 3.81; H -1.63 3.53 3.11; H -0.13 2.90 2.37; N -1.09 0.50 1.63; H -2.22 -0.82 1.01; H -0.82 0.01 2.49"}], "lowest_complexes_found": [{"what": "the reactants' complex", "enthalpy_over_the_free_reactants_at_298_K_kJ_mol": {"ωB97M-V": -89.4, "PW6B95-D3(BJ)": -88.6, "PBE0-D3(BJ)": -87.9, "r²SCAN-D4": -73.9, "range": "15.5 kJ/mol, 18% of their mean size", "signs": "agree"}, "entropy_at_298_K_J_mol_K": -171.4, "parting": ["Hf–I 2.73 Å, order 1.06", "H–N 1.02 Å, order 0.94"], "forming": ["Hf–N 2.39 Å, order 0.42", "H–I 2.78 Å, order 0.02"], "charge_on_the_first_reactants_atoms_e": -0.22}]}], "rates": {"°C": [100, 200, 300, 400], "log10_rate_constant_cm3_per_molecule_and_s": {"ωB97M-V": [-22.1, -20.6, -19.6, -18.8], "PW6B95-D3(BJ)": [-22.0, -20.5, -19.5, -18.8], "PBE0-D3(BJ)": [-21.6, -20.2, -19.3, -18.6], "r²SCAN-D4": [-22.1, -20.6, -19.6, -18.9], "range": [0.5, 0.4, 0.3, 0.3]}, "ωB97M-V_log10_chance_per_collision": [-12.5, -11.1, -10.1, -9.4], "ωB97M-V_limited_at_300_°C_by": "a saddle", "ωB97M-V_tunnelling_factor_at_the_highest_saddle": [1.0, 1.0, 1.0, 1.0]}, "run_times": ["search over shapes, conformers and spins, with the learned potential OrbMol-v2, 4 runs (2 to 19 atoms): 7 to 58 s each on 4 vCPUs (AMD EPYC, Intel Xeon).", "ωB97X-D3(BJ) relaxations and vibrations, and single points in four functionals, in PySCF (5 atoms): 308 s on 8 vCPUs (AMD EPYC).", "ωB97X-D3(BJ) relaxations and vibrations, and single points in four functionals, in PySCF, 2 runs (2 to 16 atoms): 11 to 340 s each on 4 vCPUs (AMD EPYC).", "ωB97X-D3(BJ) relaxations and vibrations, and single points in four functionals, in PySCF (19 atoms): 2,042 s on 16 vCPUs (AMD EPYC).", "search for a reaction's path, with the learned potential OrbMol-v2, 2 runs (21 atoms): 631 to 826 s each on 16 vCPUs (AMD EPYC).", "ωB97X-D3(BJ) saddle search and vibrations, and single points in four functionals, in PySCF (21 atoms): 5,531 s on 16 vCPUs (AMD EPYC).", "ωB97X-D3(BJ) relaxation of a complex, its vibrations, and single points in four functionals, in PySCF (21 atoms): 3,542 s on 16 vCPUs (AMD EPYC)."]}